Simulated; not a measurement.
{"subject": "a clean grain boundary", "material": "TiN (rock salt)", "boundary": "Σ9 (111)/(-1-15)[1-10] asymmetric tilt boundary", "method": "Plane-wave PAW DFT in our DFT code, at 0 K, without vibrations or spin–orbit coupling. The cell is a periodic bicrystal of 64 atoms, with two equivalent boundaries about 14 Å apart. r²SCAN relaxed its atoms (to 0.01 eV/Å, from a shaken start in place of the program's test for saddles) and its third vector, with the other two held at r²SCAN's bulk lattice. The boundary's energy is the bicrystal's excess over the perfect crystal, on the same k-points in the plane. The work of separation is the energy to part one boundary into two faces in 2 times its repeat, so it has no plastic work and no larger reconstruction. The faces are as the cut leaves them, and may keep part of the boundary. They may also be rough, or rebuild within that repeat as they relax. r²SCAN relaxed the faces on a coarser mesh, and their energy is on one as fine as the bicrystal's. Wherever its k-points in the plane aren't the bicrystal's, the work counts from a further single point of the bicrystal on them. The values in PBEsol and RPBE are single points on r²SCAN's structures, scaled evenly to each method's own bulk volume. The bicrystal's mesh has 150 k-points, a Gaussian smearing of 0.15 eV is extrapolated to none, and the smooth cutoff's middle is 510 eV in r²SCAN, 480 eV in PBEsol and 480 eV in RPBE. The search for lower electronic states was on for these energies.", "search": "Potentials only proposed the structures. 967 trials, many with annealing, varied the grains' slide and the boundary's number of atoms, in repeats of up to 2 coincidence cells, at the crystal's own composition. Most ran on the learned potential NEP89, and the learned potential PET-MAD ranked the best. The first two searches, which were independent, ended on the same energy. r²SCAN relaxed 5 candidates, and this is the lowest that ended soundly, or the simplest within 0.003 J/m² plus 0.7% of it. The cut is the weakest that the potential found in 626 trials, in the boundary's own repeat and a larger one. It tried flat and wavy cuts, and others from annealing which side each atom goes to, on a fitted count of broken bonds.", "lab_check": "Our energies of conducting compounds' boundaries have no lab check, as we found no usable measurement.", "our_tests": "These are of samples from all our crystals. Of 62 boundaries searched again, about three times as long and from other seeds, 4 fell by 3 to 5% in energy and no other by over 1%. In 30, grains 1.7 times as thick changed the energy by 1.3% on average (at most 6.5%), and the excess volume by 0.03 Å (10% of its mean). Relaxing 13 again, with no symmetry and the program's own tolerances and test for saddles, left 12 within 0.5%, while one grain of the other transformed. On six, VASP's r²SCAN was within 3% of our DFT code's in the work of separation, and in the energy within 4%, or 0.003 J/m² for a twin of 0.02.", "doubts": ["Its work of separation is an upper bound, as a larger repeat or a further search may find a weaker cut.", "Some of these results are doubtful; see the notes after them."], "geometry": {"disorientation_deg": 38.9, "lower_grain's_directions": {"x": "[1-10]", "y": "[11-2]"}, "r²SCAN_lattice_constants_A": [4.232, 4.232, 4.232], "in_series": ["the misorientation of the (114) twin, on other planes through [1-10], at 35.3° (the plane's inclination to (114))"]}, "boundary_energy_J_m2": {"r²SCAN": 2.459, "PBEsol": 2.542, "RPBE": 2.087}, "work_of_separation_J_m2": {"r²SCAN": 2.58, "PBEsol": 2.72, "RPBE": 1.79}, "agreement": "The methods agree on the sign of the boundary's energy, and span 19% of r²SCAN's value. The methods agree on the sign of the work of separation, and span 36% of r²SCAN's value.", "r²SCAN_plain_faces": {"about": "r²SCAN relaxed the perfect crystal's slab, 14 Å thick or more and in its smallest repeat, at the flat cut on this plane that the potential found weakest. Where the grains' planes differ, it's the mean of their two slabs. They weren't rebuilt, and here lie well above the faces that the boundary's own cut leaves. The work to those faces is the work of that cleaving less the boundary's energy.", "work_of_cleaving_the_perfect_crystal_J_m2": 5.78, "work_of_separation_to_those_faces_J_m2": 3.32}, "r²SCAN_form": {"about": "A bond joins unlike atoms within 2.64 Å, so any between like atoms go uncounted. An atom is disturbed if its nearest shells, of twelve or more atoms, lie, as a root mean square, over a tenth of the shortest bond from their places in either grain. A hole's radius is the distance from its middle to the nearest nucleus. Counts are for one boundary.", "excess_volume_A3_per_A2": 0.52, "repeat_in_coincidence_cells": 1, "repeat's_area_A2": 23.3, "the_boundary's_plane_is": "no mirror or glide plane", "disturbed_atoms_per_nm2": 55.9, "net_bonds_missing_per_nm2": 17.2, "bonds_cut_in_separation_per_nm2": 25.8, "shortest_distances_A": {"bicrystal": {"N–N": 2.45, "N–Ti": 1.9, "Ti–Ti": 2.73}, "bulk": {"N–N": 2.99, "N–Ti": 2.12, "Ti–Ti": 2.99}}, "roomiest_hole's_radius_A": {"bicrystal": 2.15, "bulk": 1.83}}, "r²SCAN_sites": {"about": "The 12 most disturbed of the boundary's unlike sites, and then the bulk's.", "columns": ["element", "height_over_the_boundary_A", "in_each_repeat", "bonds", "shortest_bond_A", "mean_bond_A", "voronoi_volume_A3", "bader_charge_e"], "rows": [["Ti", 0.3, 1, 4, 1.9, 2.0, 11.6, 1.61], ["Ti", 0.74, 1, 6, 2.11, 2.24, 12.1, 1.7], ["N", -0.82, 1, 5, 2.04, 2.13, 10.8, -1.59], ["N", -0.82, 1, 5, 1.9, 2.09, 10.8, -1.68], ["N", 1.56, 1, 5, 2.03, 2.07, 10.2, -1.67], ["N", -0.57, 1, 5, 2.03, 2.12, 11.0, -1.79], ["Ti", -1.99, 1, 6, 2.0, 2.07, 8.8, 1.9], ["Ti", -1.76, 1, 6, 2.07, 2.16, 10.0, 1.89], ["Ti", 1.95, 1, 5, 2.01, 2.07, 10.0, 1.82], ["N", 2.28, 1, 6, 2.03, 2.1, 9.3, -1.91], ["N", 2.97, 1, 6, 2.08, 2.15, 10.0, -1.86], ["Ti", 2.73, 1, 5, 2.06, 2.1, 11.3, 1.52], ["Ti", "bulk", null, 6, 2.12, 2.12, 9.5, 1.83], ["N", "bulk", null, 6, 2.12, 2.12, 9.5, -1.83]]}, "r²SCAN_other_forms": [{"repeat_in_coincidence_cells": 1, "boundary_energy_J_m2": 2.484, "excess_volume_A3_per_A2": 0.74}, {"repeat_in_coincidence_cells": 2, "boundary_energy_J_m2": 2.576, "excess_volume_A3_per_A2": 0.67}], "r²SCAN_structure": {"about": "The relaxed bicrystal, in Cartesian Å. One boundary lies at z = 13.56, and the other at about 0.", "cell": [[2.993, 0.0, 0.0], [1.496, 7.775, 0.0], [1.496, 2.817, 27.113]], "atoms": ["N 1.50 3.37 0.48", "N 2.99 0.77 0.73", "N 2.99 6.19 0.73", "Ti 2.99 4.35 1.68", "Ti 1.50 6.93 1.90", "Ti 1.50 1.66 1.92", "N 1.50 5.16 3.03", "N 2.99 2.61 3.05", "N 2.99 7.77 3.14", "Ti 1.50 3.46 4.26", "Ti 2.99 6.04 4.29", "Ti 2.99 0.88 4.31", "N 2.99 4.32 5.50", "N 4.49 6.90 5.52", "N 1.50 1.74 5.53", "Ti 1.50 5.16 6.73", "Ti 2.99 7.78 6.73", "Ti 2.99 2.61 6.74", "N 2.99 6.04 7.94", "N 2.99 0.87 7.95", "N 1.50 3.46 7.97", "Ti 4.49 6.89 9.15", "Ti 1.50 1.73 9.18", "Ti 2.99 4.31 9.21", "N 2.99 7.78 10.33", "N 1.50 5.16 10.42", "N 2.99 2.61 10.44", "Ti 2.99 6.11 11.55", "Ti 4.49 8.62 11.57", "Ti 1.50 3.43 11.79", "N 1.50 1.59 12.74", "N 4.49 7.00 12.74", "N 2.99 4.40 12.99", "Ti 4.49 5.47 13.86", "Ti 4.49 8.72 14.29", "N 1.50 2.18 15.11", "Ti 2.99 3.53 15.51", "N 4.49 5.00 15.84", "Ti 2.99 6.46 16.29", "N 4.49 7.88 16.52", "Ti 2.99 9.24 17.01", "N 2.99 2.98 17.45", "Ti 1.50 4.45 17.85", "N 2.99 5.87 18.26", "Ti 4.49 7.32 18.66", "N 2.99 8.75 19.08", "Ti 2.99 2.41 19.47", "N 1.50 3.85 19.89", "Ti 2.99 5.30 20.29", "N 4.49 6.74 20.69", "Ti 2.99 8.18 21.11", "N 4.49 9.61 21.50", "Ti 1.50 3.27 21.93", "N 2.99 4.72 22.32", "Ti 4.49 6.14 22.74", "N 2.99 7.61 23.14", "Ti 4.49 9.12 23.57", "N 1.50 2.71 24.06", "Ti 2.99 4.13 24.29", "N 4.49 5.59 24.74", "Ti 2.99 7.06 25.07", "N 4.49 8.41 25.47", "Ti 2.99 9.65 26.29", "Ti 4.49 5.12 26.72"]}, "notes_on_the_results": {"doubts": ["Few or none of the search's random starts led straight to this form, so a lower one may well exist.", "In r²SCAN, PBEsol and RPBE the cleaved cell is spin-polarised."]}, "run_times": ["search for the boundary's low forms, on the learned potential NEP89 (in LAMMPS) and the learned potential PET-MAD, 2 runs: 411 to 544 s each on 16 vCPUs (AMD EPYC).", "r²SCAN relaxation of the bulk, in our DFT code (2 atoms): 16 s on 16 vCPUs (AMD EPYC).", "r²SCAN relaxation of one form of the boundary, with single points of it and of the perfect crystal, in our DFT code, 5 runs (64 to 128 atoms): 185 to 1,778 s each on 16 vCPUs (AMD EPYC, AMD EPYC 9755, Intel Xeon, Intel Xeon 6975P-C).", "r²SCAN single points of the bicrystal and the perfect crystal, in our DFT code, 2 runs (36 to 64 atoms): 1,712 to 4,335 s each on 16 vCPUs (Intel Xeon).", "search for the weakest cut, on the learned potential PET-MAD, 2 runs (64 to 128 atoms): 88 to 92 s each on 16 vCPUs (AMD EPYC).", "r²SCAN relaxation and single point of the cleaved cell, in our DFT code, 3 runs (36 to 64 atoms): 1,104 to 2,045 s each on 16 vCPUs (AMD EPYC, Intel Xeon).", "search for the weakest cut, by annealing on broken bonds and then on the learned potential PET-MAD, 2 runs (64 to 128 atoms): 89 to 219 s each on 16 vCPUs (AMD EPYC, Intel Xeon).", "r²SCAN relaxation and single point of the cleaved cell, in our DFT code (128 atoms): 178 s on one H100.", "r²SCAN single point of the bicrystal, on the k-points of its wider cleaved cell, in our DFT code (64 atoms): 59 s on one H100.", "PBEsol relaxation of the bulk, in our DFT code (2 atoms): 14 s on 16 vCPUs (AMD EPYC).", "PBEsol single points of the bicrystal and the perfect crystal, in our DFT code (64 atoms): 1,031 s on 16 vCPUs (AMD EPYC).", "PBEsol single point of the cleaved cell, in our DFT code (128 atoms): 62 s on one H100.", "PBEsol single point of the bicrystal, on the k-points of its wider cleaved cell, in our DFT code (64 atoms): 31 s on one H100.", "RPBE relaxation of the bulk, in our DFT code (2 atoms): 17 s on 16 vCPUs (AMD EPYC).", "RPBE single points of the bicrystal and the perfect crystal, in our DFT code (64 atoms): 1,686 s on 16 vCPUs (Intel Xeon).", "RPBE single point of the cleaved cell, in our DFT code (128 atoms): 47 s on one H100.", "RPBE single point of the bicrystal, on the k-points of its wider cleaved cell, in our DFT code (64 atoms): 31 s on one H100.", "r²SCAN single points of the bicrystal and the perfect crystal, in our DFT code (128 atoms): 955 s on 32 vCPUs (Intel Xeon).", "search for the perfect crystal's weakest flat cut, on the learned potential PET-MAD (12 atoms): 25 s on 8 vCPUs (AMD EPYC).", "r²SCAN relaxation and single point of the cleaved cell, in our DFT code (12 atoms): 212 s on 8 vCPUs (AMD EPYC 9755)."]}